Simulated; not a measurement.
{"series": "Adsorption of NH3 on NHx-ended silicon nitride, beyond DFT", "what_changes": "its form and face", "about": "These values are gathered from the members' own records, and the series may have further members that aren't given here. A pair of members is compared in the methods that have both. The methods disagree on it if two put it in opposite orders, each by more than any stated margin, and it's otherwise too close to tell if one is within that margin. Signs are counted likewise. A percentage is null where the mean size is within the margin. Agreement between methods doesn't show that they're right.", "quantities": [{"quantity": "adsorption energy, in eV", "methods_and_checks": ["Plane-wave PAW DFT, with one adsorbate in a periodic slab's cell. A learned potential proposed the poses, r²SCAN+rVV10 relaxed the best, and the other functionals took its lowest structure, which they relaxed again on metals and left as it was elsewhere, so another form may be lower in them. Each value is for the lowest structure found in which the adsorbate stays whole, counted from the clean slab and the free adsorbate, and is negative for binding. A member that reacted in every start, or in effect in its lowest structure, is missing. Reactions weren't searched for and no barrier was calculated, so a member with no remark on a lower product may be only metastable too. Members can also differ in their cell, as each one's coverage shows, and unlike surfaces in their slab's thickness and in how fully they're ended. The methods beyond DFT are single points on r²SCAN+rVV10's structures. The RPA takes the whole slab and PBEsol's orbitals, and rSE adds renormalised single excitations. A CCSD(T)-corrected value is RPA+rSE's on the slab, or failing that r²SCAN+rVV10's, plus CCSD(T)'s difference from it on a capped cluster."], "members": [{"member": "β-Si₃N₄(0001) with 6.0 NH₂ and 6.0 NH per nm²", "note": "0.7 per nm²; hydrogen-bonded; in r²SCAN+rVV10 its class is unchecked against measurements; in CCSD(T) its class is unchecked against measurements", "CCSD(T)-corrected": -0.22, "RPA+rSE": -0.26, "RPA": -0.16, "r²SCAN+rVV10": -0.3, "rev-vdW-DF2": -0.24, "RPBE-D3": -0.31, "HSE06-D3": -0.29, "ωB97M-V": -0.27}, {"member": "β-Si₃N₄(10-10) with 4.5 NH₂ and 4.5 NH per nm²", "note": "0.8 per nm²; hydrogen-bonded; in r²SCAN+rVV10 its class is unchecked against measurements; in CCSD(T) its class is unchecked against measurements", "CCSD(T)-corrected": -0.35, "RPA+rSE": -0.37, "RPA": -0.28, "r²SCAN+rVV10": -0.4, "rev-vdW-DF2": -0.38, "RPBE-D3": -0.39, "HSE06-D3": -0.43, "ωB97M-V": -0.38}, {"member": "amorphous Si₃N₄ with 4.3 NH₂ and 4.3 NH per nm²", "note": "0.9 per nm²; N bonded to the surface's Si at 2.05 Å, hydrogen-bonded; counted from a metastable form of the clean slab; in r²SCAN+rVV10 its class is unchecked against measurements; in CCSD(T) its class is unchecked against measurements", "CCSD(T)-corrected": -0.5, "RPA+rSE": -0.59, "RPA": -0.44, "r²SCAN+rVV10": -0.61, "rev-vdW-DF2": -0.54, "RPBE-D3": -0.53, "HSE06-D3": -0.57, "ωB97M-V": -0.54}], "agreement": {"margin": 0.05, "all methods": {"on_each_member's_sign": {"agree": 3, "disagree": 0}, "on_each_pair's_order": {"agree": 3, "disagree": 0}}, "RPA+rSE against CCSD(T)-corrected": {"on_each_member's_sign": {"agree": 3, "disagree": 0}, "on_each_pair's_order": {"agree": 3, "disagree": 0}, "mean_difference": -0.05, "mean_absolute_difference_as_percent_of_the_mean_size": 14.0, "mean_absolute_difference_in_changes_between_members_as_percent_of_their_mean_size": 25.0}, "RPA against CCSD(T)-corrected": {"on_each_member's_sign": {"agree": 3, "disagree": 0}, "on_each_pair's_order": {"agree": 3, "disagree": 0}, "mean_difference": 0.0633, "mean_absolute_difference_as_percent_of_the_mean_size": 17.8, "mean_absolute_difference_in_changes_between_members_as_percent_of_their_mean_size": 3.6}, "r²SCAN+rVV10 against CCSD(T)-corrected": {"on_each_member's_sign": {"agree": 3, "disagree": 0}, "on_each_pair's_order": {"agree": 3, "disagree": 0}, "mean_difference": -0.08, "mean_absolute_difference_as_percent_of_the_mean_size": 22.4, "mean_absolute_difference_in_changes_between_members_as_percent_of_their_mean_size": 21.4}, "rev-vdW-DF2 against CCSD(T)-corrected": {"on_each_member's_sign": {"agree": 3, "disagree": 0}, "on_each_pair's_order": {"agree": 3, "disagree": 0}, "mean_difference": -0.03, "mean_absolute_difference_as_percent_of_the_mean_size": 8.4, "mean_absolute_difference_in_changes_between_members_as_percent_of_their_mean_size": 7.1}, "RPBE-D3 against CCSD(T)-corrected": {"on_each_member's_sign": {"agree": 3, "disagree": 0}, "on_each_pair's_order": {"agree": 3, "disagree": 0}, "mean_difference": -0.0533, "mean_absolute_difference_as_percent_of_the_mean_size": 15.0, "mean_absolute_difference_in_changes_between_members_as_percent_of_their_mean_size": 21.4}, "HSE06-D3 against CCSD(T)-corrected": {"on_each_member's_sign": {"agree": 3, "disagree": 0}, "on_each_pair's_order": {"agree": 3, "disagree": 0}, "mean_difference": -0.0733, "mean_absolute_difference_as_percent_of_the_mean_size": 20.6, "mean_absolute_difference_in_changes_between_members_as_percent_of_their_mean_size": 3.6}, "ωB97M-V against CCSD(T)-corrected": {"on_each_member's_sign": {"agree": 3, "disagree": 0}, "on_each_pair's_order": {"agree": 3, "disagree": 0}, "mean_difference": -0.04, "mean_absolute_difference_as_percent_of_the_mean_size": 11.2, "mean_absolute_difference_in_changes_between_members_as_percent_of_their_mean_size": 7.1}}}]}